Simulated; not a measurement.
{"formula": "GdReH9", "space_group": "P6_3/mmc", "property": "effective masses", "method": {"name": "r²SCAN without spin–orbit coupling or phonons, as the bare bands' conductivity masses, averaged over each edge's carriers at 300 K", "program": "The DFT code and BoltzTraP2 26.3.1", "known_error": "We have no test on magnets or on bands as narrow as its holes', whose masses depend strongly on the functional, and whose real carriers often hop as small polarons."}, "notes": ["A carrier's mass is the harmonic mean over directions.", "The distance to the next band is the least at one k-point, among the states within 0.1 eV of the edge.", "The masses are averaged over magnetic domains.", "Spin–orbit coupling splits a degenerate valence top, and can make the holes' density-of-states mass lighter.", "The moments are held in their order, which a real crystal may have lost at 300 K. Another order, even of nearly the same energy, can halve or double a heavy mass.", "The remaining notes are on the crystal's structure and ground state.", "The ground state's two gaps alone don't show whether spin–orbit coupling has inverted the bands.", "r²SCAN can choose the wrong magnetic order, or give one to a crystal that really has none."], "caution": "Some of these results are doubtful; see the notes after them.", "structure": {"cell": {"a": 4.821, "c": 8.51}, "sites": [["Gd", "2a", 0, 0, 0], ["Re", "2c", "1/3", "2/3", 0.25], ["H", "6h", 0.13, 0.26, 0.25], ["H", "12k", 0.4784, 0.9568, 0.1085]], "relaxed_in": "r²SCAN", "starting_structure": "a guess, made by putting other elements into another crystal's structure, and relaxing or resizing it with learned potentials"}, "values": {"electron_mass_mₑ": 2.6, "electron_masses_by_direction_mₑ": {"in the ab plane": 2.8, "along c": 2.2}, "electron_density_of_states_mass_mₑ": 2.8, "effective_density_of_conduction_states_at_300_K_per_cm3": 1.1e+20, "distance_to_the_next_conduction_band_of_its_spin_eV": 0.08, "hole_mass_mₑ": 3.3, "hole_masses_by_direction_mₑ": {"in the ab plane": 10, "along c": 1.4}, "hole_density_of_states_mass_mₑ": 7.8, "effective_density_of_valence_states_at_300_K_per_cm3": 5.5e+20, "distance_to_the_next_valence_band_of_its_spin_eV": 0.0}, "ground_state": {"method": "r²SCAN", "program": "dft", "energy_above_hull_meV_per_atom": 47, "magnetic_order": "antiferromagnetic"}, "notes_on_the_results": {"notes": ["Spin–orbit coupling, which is left out, takes much of r²SCAN's gap, so the real masses may be far from these, and even several times lighter.", "Two bands of one spin meet at the valence top, to within 5 meV.", "The gap of these bands, 0.18 eV, is well under HSE06's, 0.58, so their edges may be other states than the real ones, or have other shapes.", "The magnetic cell is twice as large as the crystal's primitive cell. That folds the bands, so the next band can be the same one, brought from another wavevector.", "The remaining notes are on the crystal's structure and ground state.", "In its magnetic order, a distortion strains the crystal by up to 0.5% and shifts atoms by up to 0.07 Å, which is averaged out in the structure that is given.", "In r²SCAN, a gap as narrow as this crystal's is often half the real one, or less."]}, "run_times": {"this_property": ["r²SCAN single point with band energies, 6 runs (44 atoms, 128 k-points, spin-polarised): from 11 s (bands at 1 k-point) to 1.8 min (bands at 231 k-points) on 16 vCPUs, summing to 4.5 min.", "BoltzTraP2, band interpolation and Boltzmann transport (44 atoms, 28 bands, 478 irreducible k-points): 9 s on 4 vCPUs (AMD EPYC).", "Together these used 73 vCPU-minutes."]}}